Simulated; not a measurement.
{"property": "migration barrier, by several methods", "host": "Ge", "host_structure": "diamond-cubic", "defect": "interstitial Mg", "charge": 2, "unpaired_electrons": 0, "definition": "The highest point of the lowest path that was found on which the guest can travel without end in at least one direction, counted from the defect's lowest form (a form is a relaxed local minimum), at a fixed charge and spin. As for diffusion in equilibrium, the path needn't pass through that form, though a guest that starts there has to get out of it first. The guest may take a host atom's site while that atom stays beside it (within 3.3 Å for the lowest form, unless the path has a lower one, and about 4.7 Å on the way, or 0.3 Å more in the larger cell). It leaves out the energy to form the defect, and any trapping at others. That path is r²SCAN's, for travel in all three dimensions. Only this charge was tried. It needn't be the stable one at a given Fermi level.", "in_every_method": "The structures are r²SCAN's, in fixed supercells on the host's r²SCAN lattice, and the other methods' values are at those. A method shares the doubts of those that it builds on. There is no zero-point, thermal or spin–orbit term, and the two functionals have no added dispersion term. The values are for supercells with no spin polarisation, and a state with opposite moments on two parts of the defect can be lower. A charged cell has a uniform background, and no correction, which would nearly cancel in a barrier.", "check_against_measurements": "The measured barriers were of guests and vacancies, mostly in silicon, all under 2.1 eV, and none of a halogen. RPA+ and CCSD(T) came no nearer than r²SCAN. The search can miss a lower form or path, which no later method would mend, and a measured barrier can include trapping or be along a harder direction.", "methods": [{"method": "r²SCAN", "program": "dft", "how": "Plane-wave PAW DFT, on the host's r²SCAN lattice, with the supercell fixed and all atoms free. Forms were relaxed from many starts and joined by climbing-image elastic bands, in r²SCAN at 420 eV, in 64 sites with 2×2×2 k-points. The search then went on from its low forms and hops in 216 sites with one mean-value k-point. In all it took 32 relaxations and 9 bands in r²SCAN. r²SCAN's barrier is from single points on the deciding structures, at 520 eV with 2×2×2 k-points. Those runs were made earlier, and aren't among the times below.", "known_error": "It missed 20 measured barriers in covalent semiconductors by 0.11 eV on average (at worst 0.75 too low).", "barrier_eV": 0.78}, {"method": "HSE06", "program": "dft", "how": "r²SCAN's value, plus the change from r²SCAN to HSE06 in self-consistent single points, in 64 sites at 520 eV with 2×2×2 k-points.", "known_error": "It missed 20 measured barriers in covalent semiconductors by 0.14 eV on average (at worst 0.76 too low).", "barrier_eV": 0.8}, {"method": "RPA+ on r²SCAN's orbitals", "program": "dft", "how": "r²SCAN's value, plus the change from r²SCAN to exact exchange with random-phase correlation and a local short-range correction, evaluated once on r²SCAN's orbitals. That is for the whole cell of 64 sites at 500 eV, without the cores' correlation, at the one k-point (½, ½, 0).", "known_error": "It missed 19 measured barriers in covalent semiconductors by 0.11 eV on average (at worst 0.78 too low). Another k-point moved its change by up to 0.24 eV in a test with a small gap, and by 0.03 or less in four others.", "barrier_eV": 0.76, "each_run_with_its_scf": ["38.0 minutes on 32 vCPUs, with 26 GiB", "32.6 minutes on 32 vCPUs, with 26 GiB"]}, {"method": "RPA+ on HSE06's orbitals", "program": "dft", "how": "HSE06's value, plus the change from HSE06 to exact exchange with random-phase correlation and a local short-range correction, evaluated once on HSE06's orbitals. That is for the whole cell of 64 sites at 500 eV, without the cores' correlation, at the one k-point (½, ½, 0).", "known_error": "It missed 20 measured barriers in covalent semiconductors by 0.11 eV on average (at worst 0.77 too low). Other k-points moved its change by up to 0.05 eV in five hops in Si and Ge.", "barrier_eV": 0.77, "each_run_with_its_scf": ["42.2 minutes on 32 vCPUs, with 33 GiB", "43.1 minutes on 32 vCPUs, with 33 GiB"]}, {"method": "CCSD(T) embedded in RPA+", "program": "dft", "how": "The value in RPA+ on HSE06's orbitals, plus the change when coupled cluster with singles, doubles and perturbative triples replaces it for a region around the defect, in the same cell and at the same k-point. It keeps about 8 to 11 virtual natural orbitals for each occupied one, with an MP2 correction for more. The rest of the crystal stays in RPA+.", "known_error": "It missed 20 measured barriers in covalent semiconductors by 0.11 eV on average (at worst 0.73 too low). A larger region or more virtual orbitals moved it by up to 0.03 eV in five simple closed-shell hops.", "why_null": "It wasn't run, since a region of whole shells, with all the nearest neighbours of the atoms that change, would have over about 48 occupied orbitals, the limit that was set for these machines' memory.", "barrier_eV": null}], "structures": {"about": "r²SCAN's places in the smaller cell, in Å, of the atoms near the change, at the minimum and then at the saddle, where like atoms are paired by nearness. The saddle needn't lie beside the minimum, so the arrows needn't show a single hop, and an atom's periodic image may be nearer to the guest than the place that is shown.", "unit_cell_ang": [[5.675, 0.0, 0.0], [0.0, 5.675, 0.0], [0.0, 0.0, 5.675]], "supercell_ang": [[0.0, -11.35, 0.0], [-11.35, 0.0, 0.0], [0.0, 0.0, -11.35]], "atoms": ["Mg 0.00 0.00 0.00 → -0.71 -0.71 0.71", "Ge -1.50 -1.50 -1.50 → -1.49 -1.49 -1.59", "Ge 1.50 -1.50 1.50 → 1.59 -1.49 1.49", "Ge 0.00 -2.89 0.00 → 0.07 -3.00 -0.07", "Ge -1.50 1.50 1.50 → -1.49 1.59 1.49", "Ge -2.89 0.00 0.00 → -3.00 0.07 -0.07", "Ge 0.00 0.00 2.89 → 0.07 0.07 3.00", "Ge 1.50 1.50 -1.50 → 1.39 1.39 -1.39", "Ge 0.00 2.89 0.00 → 0.00 2.87 0.00", "Ge 2.89 0.00 0.00 → 2.87 0.00 0.00", "Ge 0.00 0.00 -2.89 → 0.00 0.00 -2.87"]}, "run_times": ["r²SCAN single point, in the DFT code, 2 runs (65 atoms): 26 to 31 s each on 16 vCPUs (AMD EPYC).", "HSE06 single point, in the DFT code, 2 runs (65 atoms): 160 to 161 s each on 16 vCPUs (AMD EPYC).", "RPA+ single point on r²SCAN's orbitals, in the DFT code, 2 runs (65 atoms): 1,955 to 2,279 s each on 32 vCPUs (AMD EPYC).", "RPA+ single point on HSE06's orbitals, in the DFT code, 2 runs (65 atoms): 2,534 to 2,586 s each on 32 vCPUs (AMD EPYC)."]}